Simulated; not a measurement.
{"formula": "Ag2PO4", "space_group": "Fddd", "property": "surface energy and work function", "of": {"face": "(0 0 1)", "termination": "2 O, with Ag2P at 0.89 Å beneath it as cut"}, "method": {"name": "r²SCAN on a slab", "program": "dft"}, "notes": ["The cut breaks 13.3 Ag–O (2.19 Å) bonds per nm², for the two new faces together.", "The slab is bare and stoichiometric. A learned potential (PET-OMat) chose its cut and starting positions, from which r²SCAN relaxed it.", "The remaining notes are on the crystal's structure and ground state.", "Without a U, r²SCAN can turn an insulating oxide or halide with moments into a metal.", "r²SCAN can give a metal moments that are too large, or that the real one lacks, and can choose the wrong order."], "caution": "Some of these results are doubtful; see the notes after them.", "values": {"surface_energy_J_per_m2": null, "work_function_eV": null}, "structure": {"origin_choice": 2, "cell": {"a": 5.705, "b": 10.519, "c": 11.965}, "sites": [["Ag", "16f", 0.125, 0.4369, 0.125], ["P", "8a", 0.125, 0.125, 0.125], ["O", "32h", 0.0272, 0.2873, 0.4493]], "relaxed_in": "r²SCAN", "starting_structure": "a guess, made by putting other elements into another crystal's structure, and relaxing or resizing it with learned potentials", "slab": {"atoms": 28, "thickness_A": 12.0, "surface_cell": {"a": 5.7, "b": 5.98, "gamma": 61.5}}}, "ground_state": {"method": "r²SCAN", "program": "dft", "energy_above_hull_meV_per_atom": 0, "magnetic_order": "ferromagnetic"}, "notes_on_the_results": {"notes": ["More than 3.5 Å below the face, neighbouring atoms move 0.5 Å against each other as the slab relaxes, so it may no longer be a piece of this crystal. So its figures are unreliable, and none is given as a value."], "on_the_method": {"known_error": "None applies, since it gives no value."}}, "run_times": {"this_property": ["The learned potential PET-OMat, first guess at the structure, which DFT may not use (14 atoms): 10 s on 4 vCPUs (Intel Xeon).", "The learned potential PET-OMat, screening and relaxations of candidate slabs, 4 runs: from 55 s (at most 96 atoms, 1 face) to 8.3 min (at most 96 atoms, 12 faces) on 16 vCPUs, summing to 14 min.", "r²SCAN relaxation in a fixed cell, 4 runs (spin-polarised, cell with vacuum): from 54 s (28 atoms, 42 k-points, 5 steps) to 6.6 min (42 atoms, 42 k-points, 7 steps) on 16 vCPUs, summing to 12 min.", "r²SCAN single point, 6 runs (spin-polarised): from 42 s (14 atoms, 1,170 k-points) to 4.9 min (42 atoms, 90 k-points, cell with vacuum) on 16 vCPUs, summing to 11 min.", "Together these used 9.8 vCPU-hours.", "These runs were for 3 cuts of its faces together."]}}